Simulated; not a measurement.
{"series": "Ordered monolayers: R = phenyl; bare Cu(110); 4.46 molecules per nm²", "what_changes": "the head", "about": "These values are gathered from the members' own records, and the series may have further members that aren't given here. A pair of members is compared in the methods that have both. The methods disagree on it if two put it in opposite orders, each by more than any stated margin, and it's otherwise too close to tell if one is within that margin. Signs are counted likewise. A percentage is null where the mean size is within the margin. Agreement between methods doesn't show that they're right.", "quantities": [{"quantity": "the energy of the equation, per molecule, in eV", "methods_and_checks": ["Plane-wave PAW DFT in VASP 6.6.1, at 0 K with no vibrations. rev-vdW-DF2 relaxed the structures, and r²SCAN+rVV10, optB88-vdW and BEEF-vdW are single points on those. This slab is thin: in single points with six more planes, two layers bound about 0.05 eV (2 to 5%) more weakly, and their changes of work function were up to 0.1 eV more negative, which is a third of the smaller. These calculations missed our marks against measured monolayers, as their changes of work function are off by 69 to 87%, mostly too negative, and their energies are unchecked. A second, harder search of 55 random layers found a packing over 0.1 eV lower for 3 of them, by up to 0.3 eV (16%). It moved their changes of work function, which depend strongly on the packing, by about 0.14 eV (12%) on average, and by up to 1.6 eV."], "members": [{"member": "R–COOH → RCOO* + ½ H₂", "rev-vdW-DF2": -1.48, "r²SCAN+rVV10": -1.81, "optB88-vdW": -1.71, "BEEF-vdW": -1.16}, {"member": "R–NH₂ → RNH₂*", "rev-vdW-DF2": -0.97, "r²SCAN+rVV10": -1.15, "optB88-vdW": -1.13, "BEEF-vdW": -0.54}, {"member": "R–PO(OH)₂ → RPO₃H* + ½ H₂", "note": "A proton has passed between the cell's heads, which hold 0 and 2 acidic H, so the equation gives only their average form.", "rev-vdW-DF2": -2.14, "r²SCAN+rVV10": -2.55, "optB88-vdW": -2.4, "BEEF-vdW": -1.53}, {"member": "R–SH → RS* + ½ H₂", "rev-vdW-DF2": -1.69, "r²SCAN+rVV10": -1.94, "optB88-vdW": -1.83, "BEEF-vdW": -1.28}], "agreement": {"margin": 0.1, "all methods": {"on_each_member's_sign": {"agree": 4, "disagree": 0}, "on_each_pair's_order": {"agree": 6, "disagree": 0}}, "r²SCAN+rVV10 against rev-vdW-DF2": {"on_each_member's_sign": {"agree": 4, "disagree": 0}, "on_each_pair's_order": {"agree": 6, "disagree": 0}, "mean_difference": -0.292, "mean_absolute_difference_as_percent_of_the_mean_size": 18.6, "mean_absolute_difference_in_changes_between_members_as_percent_of_their_mean_size": 20.7}, "optB88-vdW against rev-vdW-DF2": {"on_each_member's_sign": {"agree": 4, "disagree": 0}, "on_each_pair's_order": {"agree": 6, "disagree": 0}, "mean_difference": -0.197, "mean_absolute_difference_as_percent_of_the_mean_size": 12.6, "mean_absolute_difference_in_changes_between_members_as_percent_of_their_mean_size": 11.6}, "BEEF-vdW against rev-vdW-DF2": {"on_each_member's_sign": {"agree": 4, "disagree": 0}, "on_each_pair's_order": {"agree": 6, "disagree": 0}, "mean_difference": 0.443, "mean_absolute_difference_as_percent_of_the_mean_size": 28.2, "mean_absolute_difference_in_changes_between_members_as_percent_of_their_mean_size": 23.9}}}, {"quantity": "the change of work function, in eV", "methods_and_checks": ["Plane-wave PAW DFT in VASP 6.6.1, at 0 K with no vibrations. rev-vdW-DF2 relaxed the structures, and r²SCAN+rVV10, optB88-vdW and BEEF-vdW are single points on those. This slab is thin: in single points with six more planes, two layers bound about 0.05 eV (2 to 5%) more weakly, and their changes of work function were up to 0.1 eV more negative, which is a third of the smaller. These calculations missed our marks against measured monolayers, as their changes of work function are off by 69 to 87%, mostly too negative, and their energies are unchecked. A second, harder search of 55 random layers found a packing over 0.1 eV lower for 3 of them, by up to 0.3 eV (16%). It moved their changes of work function, which depend strongly on the packing, by about 0.14 eV (12%) on average, and by up to 1.6 eV."], "members": [{"member": "R–COOH → RCOO* + ½ H₂", "rev-vdW-DF2": -0.52, "r²SCAN+rVV10": -0.49, "optB88-vdW": -0.5, "BEEF-vdW": -0.35}, {"member": "R–NH₂ → RNH₂*", "rev-vdW-DF2": -1.74, "r²SCAN+rVV10": -1.77, "optB88-vdW": -1.72, "BEEF-vdW": -1.66}, {"member": "R–PO(OH)₂ → RPO₃H* + ½ H₂", "note": "A proton has passed between the cell's heads, which hold 0 and 2 acidic H, so the equation gives only their average form.", "rev-vdW-DF2": -1.32, "r²SCAN+rVV10": -1.31, "optB88-vdW": -1.27, "BEEF-vdW": -1.15}, {"member": "R–SH → RS* + ½ H₂", "rev-vdW-DF2": -0.69, "r²SCAN+rVV10": -0.63, "optB88-vdW": -0.65, "BEEF-vdW": -0.49}], "agreement": {"margin": 0.3, "all methods": {"on_each_member's_sign": {"agree": 4, "disagree": 0}, "on_each_pair's_order": {"agree": 5, "disagree": 0, "too_close_to_tell": 1}}, "r²SCAN+rVV10 against rev-vdW-DF2": {"on_each_member's_sign": {"agree": 4, "disagree": 0}, "on_each_pair's_order": {"agree": 5, "disagree": 0, "too_close_to_tell": 1}, "mean_difference": 0.0175, "mean_absolute_difference_as_percent_of_the_mean_size": 3.0, "mean_absolute_difference_in_changes_between_members_as_percent_of_their_mean_size": 6.8}, "optB88-vdW against rev-vdW-DF2": {"on_each_member's_sign": {"agree": 4, "disagree": 0}, "on_each_pair's_order": {"agree": 5, "disagree": 0, "too_close_to_tell": 1}, "mean_difference": 0.0325, "mean_absolute_difference_as_percent_of_the_mean_size": 3.0, "mean_absolute_difference_in_changes_between_members_as_percent_of_their_mean_size": 2.6}, "BEEF-vdW against rev-vdW-DF2": {"on_each_member's_sign": {"agree": 4, "disagree": 0}, "on_each_pair's_order": {"agree": 5, "disagree": 0, "too_close_to_tell": 1}, "mean_difference": 0.155, "mean_absolute_difference_as_percent_of_the_mean_size": 14.5, "mean_absolute_difference_in_changes_between_members_as_percent_of_their_mean_size": 8.4}}}]}